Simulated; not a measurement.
{"formula": "LaCmO2Cl2", "space_group": "P4mm", "property": "effective masses", "method": {"name": "r²SCAN without spin–orbit coupling or phonons, as the bare bands' conductivity masses, averaged over each edge's carriers at 300 K", "program": "The DFT code and BoltzTraP2 26.3.1"}, "notes": ["A carrier's mass is the harmonic mean over directions.", "The distance to the next band is the least at one k-point, among the states within 0.1 eV of the edge.", "The moments are held in their order, which a real crystal may have lost at 300 K. Another order, even of nearly the same energy, can halve or double a heavy mass.", "Values are capped at 50 mₑ. A heavier mass is only rough, and the interpolation's noise can make it far too light.", "In reality an actinide's 5f bands are much changed by spin–orbit coupling and by correlation, which are left out, so the figures for any edge that is made of them are only a rough guide.", "The remaining notes are on the crystal's structure and ground state.", "Nearly all the compounds of Cm from which the hull is built are copies of like elements' compounds, so a missing competing phase is likelier than usual.", "The gap in r²SCAN is typically 20 to 30% too narrow, by our tests.", "With spin–orbit coupling a gap in r²SCAN is usually too narrow, so it needn't be nearer the real one than the gap without.", "r²SCAN can choose the wrong magnetic order, or give one to a crystal that really has none."], "caution": "Some of these results are doubtful; see the notes after them.", "structure": {"cell": {"a": 4.056, "c": 6.883}, "sites": [["La", "1a", 0, 0, 0], ["Cm", "1b", 0.5, 0.5, 0.3493], ["O", "2c", 0.5, 0, 0.1802], ["Cl", "1a", 0, 0, 0.5419], ["Cl", "1b", 0.5, 0.5, 0.8026]], "relaxed_in": "r²SCAN", "starting_structure": "a guess, made by putting other elements into another crystal's structure, with its cell estimated from like compounds, by learned potentials and a fit to DFT's volumes"}, "values": {"electron_mass_mₑ": 1.1, "electron_masses_by_direction_mₑ": {"in the ab plane": 0.94, "along c": 1.7}, "electron_density_of_states_mass_mₑ": 1.1, "effective_density_of_conduction_states_at_300_K_per_cm3": 2.7e+19, "distance_to_the_next_conduction_band_of_its_spin_eV": 0.09, "hole_mass_mₑ": 5.9, "hole_masses_by_direction_mₑ": {"in the ab plane": 4.1, "along c": "over 50"}, "hole_density_of_states_mass_mₑ": 11, "effective_density_of_valence_states_at_300_K_per_cm3": 9.3e+20, "distance_to_the_next_valence_band_of_its_spin_eV": 0.01}, "ground_state": {"method": "r²SCAN", "program": "dft", "energy_above_hull_meV_per_atom": 7, "magnetic_order": "antiferromagnetic"}, "notes_on_the_results": {"notes": ["Holes: 4.06 mₑ in the ab plane and 75 along c, with a harmonic mean of 5.93. Their density-of-states mass, with all bands and valleys, is 11.1 mₑ. At the edge's own wavevector, the next band of its spin lies 0.09 eV lower. Among the states within 0.1 eV of the edge, that vertical distance falls to about 0.01 eV.", "The magnetic cell is twice as large as the crystal's primitive cell. That folds the bands, so the next band can be the same one, brought from another wavevector."], "on_the_method": {"known_error": "We have no test on magnets or on bands as narrow as its holes', whose masses depend strongly on the functional, and whose real carriers often hop as small polarons."}}, "run_times": {"this_property": ["r²SCAN single point with band energies, 5 runs (12 atoms, 192 k-points, spin-polarised): from 27 s (bands at 32 k-points) to 1.7 min (bands at 320 k-points) on 16 vCPUs (Intel Xeon), summing to 5.7 min.", "BoltzTraP2, band interpolation and Boltzmann transport (12 atoms, 28 bands, 336 irreducible k-points): 11 s on 4 vCPUs (AMD EPYC).", "Together these used 92 vCPU-minutes."]}}